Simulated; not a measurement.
{"formula": "Ba20Ga5Rh7O44", "space_group": "Pm", "property": "magnetic ground state among collinear orders", "method": {"name": "r²SCAN", "program": "dft", "known_error": "On oxides and halides that come out as metals without a U in our tests, it told rightly whether a magnet has a net moment or is an antiferromagnet in 25 of 44, and gave moments to 32 of 38 that have no magnetic order. Its competing phases and elements may have used any of our builds. Put on one zero, their energies agreed within 0.13 meV per atom in nine of ten, but about one magnetic run in fifty ended in another state."}, "notes": ["The moments are spins alone, and a site's is that within a sphere whose radius is about 0.4 of its atom's shortest bond. That holds only a third to three quarters of a 4d or 5d ion's spin.", "A label such as Rh1 counts that element's sites, in the structure's order.", "Without a U, r²SCAN can turn an insulating oxide or halide with moments into a metal.", "r²SCAN can give a metal moments that are too large, or that the real one lacks, and can choose the wrong order."], "caution": "Some of these results are doubtful; see the notes after them.", "values": {"magnetic_order": "ferromagnetic", "kind_of_order_is_decided_in_this_method": false, "net_moment_μB_per_formula_unit": 12.0, "magnetisation_T": 0.11, "site_moments_μB": {"Rh1": 0.59, "Rh2": 1.08, "Rh3": 0.83, "Rh4": 0.64, "Rh5": 0.82, "Rh6": 0.86, "Rh7": 0.6, "O6": 0.2, "O7": 0.12, "O8": 0.2, "O9": 0.27, "O10": 0.12, "O11": 0.25, "O12": 0.12, "O13": 0.22, "O14": 0.19, "O15": 0.12, "O16": 0.21, "O21": 0.16, "O22": 0.08, "O23": 0.04, "O24": 0.03, "O25": 0.08, "O26": 0.2, "O27": 0.24, "O28": 0.08, "O31": 0.07, "O32": 0.16}, "spin_polarisation_at_fermi_level_percent": -100, "whole_band_gap_of_the_insulating_spin_eV": 2.55, "list_of_orders": [{"order": "spins opposed in none of the Rh5–Rh7 pairs at 2.65 Å, all of the Rh2–Rh6 pairs at 5.97 Å, all of the Rh6–Rh7 pairs at 6.97 Å and all of the Rh4–Rh5 pairs at 6.98 Å", "energy_meV_per_magnetic_atom": -0.3}, {"order": "spins opposed in none of the Rh5–Rh7 pairs at 2.65 Å, all of the Rh2–Rh6 pairs at 5.97 Å, none of the Rh6–Rh7 pairs at 6.97 Å and none of the Rh4–Rh5 pairs at 6.98 Å", "energy_meV_per_magnetic_atom": -0.2}, {"order": "spins opposed in none of the Rh5–Rh7 pairs at 2.65 Å, all of the Rh2–Rh6 pairs at 5.97 Å, none of the Rh6–Rh7 pairs at 6.97 Å and all of the Rh4–Rh5 pairs at 6.98 Å", "energy_meV_per_magnetic_atom": -0.2}, {"order": "parallel spins", "energy_meV_per_magnetic_atom": 0}, {"order": "spins opposed in all of the Rh5–Rh7 pairs at 2.65 Å, none of the Rh2–Rh6 pairs at 5.97 Å, none of the Rh6–Rh7 pairs at 6.97 Å and all of the Rh4–Rh5 pairs at 6.98 Å", "energy_meV_per_magnetic_atom": 25}]}, "structure": {"cell": {"a": 11.114, "b": 5.8, "c": 18.885, "beta": 90.12}, "sites": [["Ba", "1a", 0, 0, 0], ["Ba", "1a", 0.072, 0, 0.269], ["Ba", "1a", 0.1552, 0, 0.8023], ["Ba", "1a", 0.2379, 0, 0.4661], ["Ba", "1a", 0.3558, 0, 0.9663], ["Ba", "1a", 0.4443, 0, 0.3036], ["Ba", "1a", 0.5219, 0, 0.7612], ["Ba", "1a", 0.6006, 0, 0.4997], ["Ba", "1a", 0.6761, 0, 0.0804], ["Ba", "1a", 0.9224, 0, 0.5814], ["Ba", "1b", 0.0164, 0.5, 0.3981], ["Ba", "1b", 0.0993, 0.5, 0.6591], ["Ba", "1b", 0.1772, 0.5, 0.0764], ["Ba", "1b", 0.4232, 0.5, 0.5787], ["Ba", "1b", 0.4985, 0.5, 0.1587], ["Ba", "1b", 0.5777, 0.5, 0.8978], ["Ba", "1b", 0.6587, 0.5, 0.3585], ["Ba", "1b", 0.7442, 0.5, 0.693], ["Ba", "1b", 0.8555, 0.5, 0.1953], ["Ba", "1b", 0.9446, 0.5, 0.8572], ["Ga", "1a", 0.2912, 0, 0.6393], ["Ga", "1a", 0.3077, 0, 0.1398], ["Ga", "1a", 0.853, 0, 0.399], ["Ga", "1b", 0.7892, 0.5, 0.5195], ["Ga", "1b", 0.8088, 0.5, 0.021], ["Rh", "1a", 0.7514, 0, 0.8931], ["Rh", "1a", 0.7535, 0, 0.2647], ["Rh", "1a", 0.8427, 0, 0.7635], ["Rh", "1b", 0.2509, 0.5, 0.2661], ["Rh", "1b", 0.2573, 0.5, 0.8966], ["Rh", "1b", 0.343, 0.5, 0.3981], ["Rh", "1b", 0.348, 0.5, 0.767], ["O", "1a", 0.0186, 0, 0.4171], ["O", "1a", 0.1436, 0, 0.5985], ["O", "1a", 0.186, 0, 0.0766], ["O", "1a", 0.4167, 0, 0.5791], ["O", "1a", 0.4556, 0, 0.0987], ["O", "1a", 0.5854, 0, 0.9204], ["O", "1a", 0.6712, 0, 0.3567], ["O", "1a", 0.7409, 0, 0.6808], ["O", "1a", 0.8557, 0, 0.1832], ["O", "1a", 0.9245, 0, 0.8592], ["O", "1b", 0.0856, 0.5, 0.2412], ["O", "1b", 0.1752, 0.5, 0.801], ["O", "1b", 0.2399, 0.5, 0.4793], ["O", "1b", 0.3599, 0.5, 0.9793], ["O", "1b", 0.4228, 0.5, 0.3017], ["O", "1b", 0.514, 0.5, 0.7403], ["O", "1b", 0.6434, 0.5, 0.5635], ["O", "1b", 0.6842, 0.5, 0.0823], ["O", "1b", 0.9139, 0.5, 0.5817], ["O", "1b", 0.9557, 0.5, 0.0626], ["O", "2c", 0.1496, 0.2671, 0.9304], ["O", "2c", 0.233, 0.2734, 0.3444], ["O", "2c", 0.296, 0.2621, 0.194], ["O", "2c", 0.3037, 0.2589, 0.6953], ["O", "2c", 0.3688, 0.2707, 0.8447], ["O", "2c", 0.4486, 0.2666, 0.4314], ["O", "2c", 0.6486, 0.234, 0.2301], ["O", "2c", 0.7309, 0.229, 0.8153], ["O", "2c", 0.795, 0.2409, 0.9654], ["O", "2c", 0.8019, 0.2443, 0.4623], ["O", "2c", 0.8619, 0.2279, 0.3138], ["O", "2c", 0.9502, 0.2333, 0.73]], "relaxed_in": "r²SCAN", "starting_structure": "a guess, made by putting other elements into another crystal's structure, and relaxing or resizing it with learned potentials"}, "ground_state": {"method": "r²SCAN", "program": "dft", "energy_above_hull_meV_per_atom": 0}, "notes_on_the_results": {"notes": ["By their coarse meshes of k-points, the list's energies can be several meV off.", "The polarisation is averaged over about 0.1 eV, and is negative since it favours the minority spin.", "The magnetic order is undecided, since the lowest states are too close to rank with confidence. One of them has opposed spins and no net moment, and the values are for another.", "No state is clearly lower than this one, of those found from 52 collinear starts. The list's distances and energies, per Rh, are from rougher runs with fewer k-points, on the structure relaxed from parallel spins. With the full k-points, and relaxed only where that promised a gain, the best other state (spins opposed in none of the Rh5–Rh7 pairs at 2.65 Å, all of Rh2–Rh6 at 5.97 Å, none of Rh6–Rh7 at 6.97 Å and all of Rh4–Rh5 at 6.98 Å) lies 0.3 meV per Rh lower. That is so slight that parallel spins are shown by convention. The list leaves out further states, from 0.0 up.", "It is a half-metal, with its gap in the majority spin.", "The ground state leaves out spin–orbit coupling, which is strong on Rh, and can change or remove the moments, and with them the order and any gap."]}}